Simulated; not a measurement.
{"series": "On oxides, SOCl₂ hands one Cl to a metal atom, while the rest of it bonds to an O atom", "what_changes": "the surface", "about": "These values are gathered from the members' own records, and the series may have further members that aren't given here. A pair of members is compared in the methods that have both. The methods disagree on it if two put it in opposite orders, each by more than any stated margin, and it's otherwise too close to tell if one is within that margin. Signs are counted likewise. A percentage is null where the mean size is within the margin. Agreement between methods doesn't show that they're right.", "quantities": [{"quantity": "the barrier from the lowest earlier minimum on the surface to the saddle, in eV", "methods_and_checks": ["A model of a step in thermal atomic layer etching. Materials and reagents are varied systematically, so this pair needn't be a known or workable etch. A star marks what is bound to the surface. Each gas is the one written molecule, though some would condense or form dimers, as those of Al and Ga do strongly. Plane-wave PAW DFT on slabs in the DFT code, with no zero-point terms. A learned potential proposed the structures, r²SCAN+rVV10 converged them, and any other method is a single point on those. This sort of step hasn't been checked against measurements on surfaces. RPBE has no dispersion term, so can put a state that dispersion binds, as it does a large adsorbed molecule, far too high. The methods' agreement is therefore also counted without it. On bare oxides alone, it found a lower one in 4 of 7. Products in which the halogen has also taken the site of one of the surface's O weren't sought, so the series leave out the few that turned up. "]}, {"quantity": "the largest rise on the whole way from the reactants to the products, any desorption included, in eV", "methods_and_checks": ["A model of a step in thermal atomic layer etching. Materials and reagents are varied systematically, so this pair needn't be a known or workable etch. A star marks what is bound to the surface. Each gas is the one written molecule, though some would condense or form dimers, as those of Al and Ga do strongly. Plane-wave PAW DFT on slabs in the DFT code, with no zero-point terms. A learned potential proposed the structures, r²SCAN+rVV10 converged them, and any other method is a single point on those. This sort of step hasn't been checked against measurements on surfaces. RPBE has no dispersion term, so can put a state that dispersion binds, as it does a large adsorbed molecule, far too high. The methods' agreement is therefore also counted without it. On bare oxides alone, it found a lower one in 4 of 7. Products in which the halogen has also taken the site of one of the surface's O weren't sought, so the series leave out the few that turned up. "]}, {"quantity": "the saddle's energy from the gas, in eV", "methods_and_checks": ["A model of a step in thermal atomic layer etching. Materials and reagents are varied systematically, so this pair needn't be a known or workable etch. A star marks what is bound to the surface. Each gas is the one written molecule, though some would condense or form dimers, as those of Al and Ga do strongly. Plane-wave PAW DFT on slabs in the DFT code, with no zero-point terms. A learned potential proposed the structures, r²SCAN+rVV10 converged them, and any other method is a single point on those. This sort of step hasn't been checked against measurements on surfaces. RPBE has no dispersion term, so can put a state that dispersion binds, as it does a large adsorbed molecule, far too high. The methods' agreement is therefore also counted without it. On bare oxides alone, it found a lower one in 4 of 7. Products in which the halogen has also taken the site of one of the surface's O weren't sought, so the series leave out the few that turned up. "]}, {"quantity": "the adsorption energy, in eV", "methods_and_checks": ["A model of a step in thermal atomic layer etching. Materials and reagents are varied systematically, so this pair needn't be a known or workable etch. A star marks what is bound to the surface. Each gas is the one written molecule, though some would condense or form dimers, as those of Al and Ga do strongly. Plane-wave PAW DFT on slabs in the DFT code, with no zero-point terms. A learned potential proposed the structures, r²SCAN+rVV10 converged them, and any other method is a single point on those. This sort of step hasn't been checked against measurements on surfaces. RPBE has no dispersion term, so can put a state that dispersion binds, as it does a large adsorbed molecule, far too high. The methods' agreement is therefore also counted without it. On bare oxides alone, it found a lower one in 4 of 7. Products in which the halogen has also taken the site of one of the surface's O weren't sought, so the series leave out the few that turned up. "], "members": [{"member": "amorphous SiO₂ with 1.4 free OH per nm²", "note": "O* + SOCl₂ → O–SOCl* + Cl*. The reacting Si is in a strained three-membered ring, so it's probably more reactive than most of a silica surface. It's on the prepared surface, which can rebuild to a lower form. Its own record lists a doubt.", "r²SCAN+rVV10": -0.75, "HSE06-D3(BJ)": -0.82, "rev-vdW-DF2": -0.65, "RPBE": 0.12, "ωB97M-V": -0.83}, {"member": "bare CoO(100)", "note": "O* + SOCl₂ → O–SOCl* + Cl*. The gas is bound as an adduct, by its S to the surface's O. It has pulled an O from its site. The gap all but closes on the way. HSE06-D3(BJ) is less sure here. Its own record lists a doubt.", "r²SCAN+rVV10": -2.32, "HSE06-D3(BJ)": -2.23, "rev-vdW-DF2": -2.27, "RPBE": -1.01}, {"member": "bare CuO(111)", "note": "O* + SOCl₂ → O–SOCl* + Cl*. RPBE and rev-vdW-DF2 are less sure here. Its own record lists a doubt. Its path starts with one bond already parted, for which no saddle was located.", "r²SCAN+rVV10": -0.97, "HSE06-D3(BJ)": -0.98, "rev-vdW-DF2": -0.57, "RPBE": 0.14}, {"member": "bare Cu₂O(111)", "note": "O* + SOCl₂ → O–SOCl* + Cl*. The gap all but closes on the way. Its own record lists a doubt. Its path starts with one bond already parted, for which no saddle was located.", "r²SCAN+rVV10": -1.11, "HSE06-D3(BJ)": -1.04, "rev-vdW-DF2": -0.83, "RPBE": 0.03}, {"member": "bare MgO(100)", "note": "O* + SOCl₂ → O–SOCl* + Cl*. The gas is bound as an adduct, by its S to the surface's O. Its own record lists a doubt.", "r²SCAN+rVV10": -1.88, "HSE06-D3(BJ)": -2.11, "rev-vdW-DF2": -1.55, "RPBE": -0.71}, {"member": "bare NiO(100)", "note": "O* + SOCl₂ → O–SOCl* + Cl*. The gas is bound as an adduct, by its S to the surface's O. It has pulled an O from its site. HSE06-D3(BJ) is less sure here. Its own record lists a doubt.", "r²SCAN+rVV10": -2.11, "HSE06-D3(BJ)": -2.05, "rev-vdW-DF2": -1.92, "RPBE": -0.69}, {"member": "bare amorphous HfO₂", "note": "O* + SOCl₂ → O–SOCl* + Cl*. Its own record lists a doubt.", "r²SCAN+rVV10": -1.41, "HSE06-D3(BJ)": -1.46, "rev-vdW-DF2": -1.23, "RPBE": -0.36, "ωB97M-V": -1.44}, {"member": "bare anatase TiO₂(101)", "note": "O* + SOCl₂ → O–SOCl* + Cl*.", "r²SCAN+rVV10": -0.82, "HSE06-D3(BJ)": -0.9, "rev-vdW-DF2": -0.66, "RPBE": 0.09, "ωB97M-V": -0.89}, {"member": "bare bixbyite In₂O₃(111)", "note": "O* + SOCl₂ → O–SOCl* + Cl*. The ligand lands beside the reacting atom.", "r²SCAN+rVV10": -1.09, "HSE06-D3(BJ)": -1.11, "rev-vdW-DF2": -0.86, "RPBE": -0.07, "ωB97M-V": -1.04}, {"member": "bare bixbyite Sc₂O₃(111)", "note": "O* + SOCl₂ → O–SOCl* + Cl*. The gas is bound as an adduct, by its S to the surface's O. The ligand lands beside the reacting atom. Its own record lists a doubt.", "r²SCAN+rVV10": -1.33, "HSE06-D3(BJ)": -1.41, "rev-vdW-DF2": -1.16, "RPBE": -0.27, "ωB97M-V": -1.2}, {"member": "bare bixbyite Y₂O₃(111)", "note": "O* + SOCl₂ → O–SOCl* + Cl*. The gas is bound as an adduct, by its S to the surface's O. Its own record lists a doubt.", "r²SCAN+rVV10": -1.72, "HSE06-D3(BJ)": -1.8, "rev-vdW-DF2": -1.52, "RPBE": -0.75, "ωB97M-V": -1.59}, {"member": "bare hexagonal La₂O₃(0001)", "note": "O* + SOCl₂ → O–SOCl* + Cl*. The gas is bound as an adduct, by its S to the surface's O. Its own record lists a doubt.", "r²SCAN+rVV10": -0.99, "HSE06-D3(BJ)": -1.18, "rev-vdW-DF2": -0.8, "RPBE": 0.03, "ωB97M-V": -0.86}, {"member": "bare monoclinic HfO₂(-111)", "note": "O* + SOCl₂ → O–SOCl* + Cl*. The gas is bound as an adduct, by its S to the surface's O. The ligand lands beside the reacting atom. Its own record lists a doubt.", "r²SCAN+rVV10": -1.31, "HSE06-D3(BJ)": -1.35, "rev-vdW-DF2": -1.03, "RPBE": 0.14, "ωB97M-V": -1.26}, {"member": "bare monoclinic WO₃(001)", "note": "O* + SOCl₂ → O–SOCl* + Cl*. HSE06-D3(BJ) is less sure here. Its own record lists a doubt.", "r²SCAN+rVV10": -0.89, "HSE06-D3(BJ)": -0.9, "rev-vdW-DF2": -0.67, "RPBE": 0.29, "ωB97M-V": -0.98}, {"member": "bare monoclinic ZrO₂(-111)", "note": "O* + SOCl₂ → O–SOCl* + Cl*. The gas is bound as an adduct, by its S to the surface's O. The ligand lands beside the reacting atom.", "r²SCAN+rVV10": -1.23, "HSE06-D3(BJ)": -1.31, "rev-vdW-DF2": -0.98, "RPBE": 0.18, "ωB97M-V": -1.2}, {"member": "bare rutile SnO₂(110)", "note": "O* + SOCl₂ → O–SOCl* + Cl*. Its own record lists a doubt.", "r²SCAN+rVV10": -1.03, "HSE06-D3(BJ)": -1.01, "rev-vdW-DF2": -0.87, "RPBE": 0.0, "ωB97M-V": -1.02}, {"member": "bare rutile TiO₂(110)", "note": "O* + SOCl₂ → O–SOCl* + Cl*. Its own record lists a doubt.", "r²SCAN+rVV10": -1.04, "HSE06-D3(BJ)": -1.1, "rev-vdW-DF2": -0.84, "RPBE": 0.29, "ωB97M-V": -1.1}, {"member": "bare wurtzite ZnO(10-10)", "note": "O* + SOCl₂ → O–SOCl* + Cl*. The gas is bound as an adduct, by its S to the surface's O.", "r²SCAN+rVV10": -1.06, "HSE06-D3(BJ)": -0.98, "rev-vdW-DF2": -0.88, "RPBE": 0.02}, {"member": "bare α-MoO₃(010)", "note": "O* + SOCl₂ → O–SOCl* + Cl*. HSE06-D3(BJ) is less sure here. Its own record lists a doubt.", "r²SCAN+rVV10": -0.29, "HSE06-D3(BJ)": -0.32, "rev-vdW-DF2": -0.21, "RPBE": 0.24, "ωB97M-V": -0.29}, {"member": "bare β-Ga₂O₃(010)", "note": "O* + SOCl₂ → O–SOCl* + Cl*. The gas is bound as an adduct, by its S to the surface's O. It's on the prepared surface, which can rebuild to a lower form. Its own record lists a doubt.", "r²SCAN+rVV10": -1.35, "HSE06-D3(BJ)": -1.25, "rev-vdW-DF2": -1.09, "RPBE": -0.11}], "agreement": {"margin": 0.03, "all methods but RPBE": {"on_each_member's_sign": {"agree": 20, "disagree": 0}, "on_each_pair's_order": {"agree": 156, "disagree": 18, "too_close_to_tell": 16}}, "all methods": {"on_each_member's_sign": {"agree": 8, "disagree": 8, "too_close_to_tell": 4}, "on_each_pair's_order": {"agree": 133, "disagree": 42, "too_close_to_tell": 15}}, "HSE06-D3(BJ) against r²SCAN+rVV10": {"on_each_member's_sign": {"agree": 20, "disagree": 0}, "on_each_pair's_order": {"agree": 168, "disagree": 9, "too_close_to_tell": 13}, "mean_difference": -0.0305, "mean_absolute_difference_as_percent_of_the_mean_size": 5.9, "mean_absolute_difference_in_changes_between_members_as_percent_of_their_mean_size": 18.5}, "rev-vdW-DF2 against r²SCAN+rVV10": {"on_each_member's_sign": {"agree": 20, "disagree": 0}, "on_each_pair's_order": {"agree": 169, "disagree": 5, "too_close_to_tell": 16}, "mean_difference": 0.206, "mean_absolute_difference_as_percent_of_the_mean_size": 16.6, "mean_absolute_difference_in_changes_between_members_as_percent_of_their_mean_size": 17.5}, "ωB97M-V against r²SCAN+rVV10": {"on_each_member's_sign": {"agree": 13, "disagree": 0}, "on_each_pair's_order": {"agree": 70, "disagree": 2, "too_close_to_tell": 6}, "mean_difference": 0.0154, "mean_absolute_difference_as_percent_of_the_mean_size": 6.2, "mean_absolute_difference_in_changes_between_members_as_percent_of_their_mean_size": 23.5}, "RPBE against r²SCAN+rVV10": {"on_each_member's_sign": {"agree": 8, "disagree": 8, "too_close_to_tell": 4}, "on_each_pair's_order": {"agree": 146, "disagree": 25, "too_close_to_tell": 19}, "mean_difference": 1.11, "mean_absolute_difference_as_percent_of_the_mean_size": 90.3, "mean_absolute_difference_in_changes_between_members_as_percent_of_their_mean_size": 45.9}}}, {"quantity": "the reaction energy, in eV", "methods_and_checks": ["A model of a step in thermal atomic layer etching. Materials and reagents are varied systematically, so this pair needn't be a known or workable etch. A star marks what is bound to the surface. Each gas is the one written molecule, though some would condense or form dimers, as those of Al and Ga do strongly. Plane-wave PAW DFT on slabs in the DFT code, with no zero-point terms. A learned potential proposed the structures, r²SCAN+rVV10 converged them, and any other method is a single point on those. This sort of step hasn't been checked against measurements on surfaces. RPBE has no dispersion term, so can put a state that dispersion binds, as it does a large adsorbed molecule, far too high. The methods' agreement is therefore also counted without it. On bare oxides alone, it found a lower one in 4 of 7. Products in which the halogen has also taken the site of one of the surface's O weren't sought, so the series leave out the few that turned up. "], "members": [{"member": "amorphous SiO₂ with 1.4 free OH per nm²", "note": "O* + SOCl₂ → O–SOCl* + Cl*. The reacting Si is in a strained three-membered ring, so it's probably more reactive than most of a silica surface. It's on the prepared surface, which can rebuild to a lower form. It's to the product of this one path. Its own record lists a doubt.", "r²SCAN+rVV10": -1.38, "HSE06-D3(BJ)": -1.48, "rev-vdW-DF2": -1.02, "RPBE": -0.14, "ωB97M-V": -1.46}, {"member": "bare CoO(100)", "note": "O* + SOCl₂ → O–SOCl* + Cl*. In its product 3 of the slab's own bonds to O have also parted. The gap all but closes on the way. HSE06-D3(BJ) is less sure here. Its own record lists a doubt.", "r²SCAN+rVV10": -2.16, "HSE06-D3(BJ)": -1.95, "rev-vdW-DF2": -2.28, "RPBE": -1.04}, {"member": "bare CuO(111)", "note": "O* + SOCl₂ → O–SOCl* + Cl*. RPBE and rev-vdW-DF2 are less sure here. It's to the product of this one path. Its own record lists a doubt. ", "r²SCAN+rVV10": -2.47, "HSE06-D3(BJ)": -2.66, "rev-vdW-DF2": -1.67, "RPBE": -0.67}, {"member": "bare Cu₂O(111)", "note": "O* + SOCl₂ → O–SOCl* + Cl*. In its product 2 of the slab's own bonds to O have also parted. The gap all but closes on the way. It's to the product of this one path. Its own record lists a doubt.", "r²SCAN+rVV10": -2.94, "HSE06-D3(BJ)": -2.74, "rev-vdW-DF2": -2.42, "RPBE": -1.46}, {"member": "bare MgO(100)", "note": "O* + SOCl₂ → O–SOCl* + Cl*. Its own record lists a doubt.", "r²SCAN+rVV10": -1.49, "HSE06-D3(BJ)": -1.76, "rev-vdW-DF2": -1.15, "RPBE": -0.36}, {"member": "bare NiO(100)", "note": "O* + SOCl₂ → O–SOCl* + Cl*. HSE06-D3(BJ) is less sure here. It's to the lowest product that was found, and not the path's own. In that product the ligand is mainly on another metal atom than the reacting one. Its own record lists a doubt. In the lowest product the gas has also pulled O131 0.7 Å from its site, and its energy includes that.", "r²SCAN+rVV10": -1.79, "HSE06-D3(BJ)": -1.73, "rev-vdW-DF2": -1.64, "RPBE": -0.41}, {"member": "bare amorphous HfO₂", "note": "O* + SOCl₂ → O–SOCl* + Cl*. In its lowest product a second ligand has largely left too, so its value isn't this step's."}, {"member": "bare anatase TiO₂(101)", "note": "O* + SOCl₂ → O–SOCl* + Cl*. It's to the lowest product that was found, and not the path's own.", "r²SCAN+rVV10": -2.0, "HSE06-D3(BJ)": -2.08, "rev-vdW-DF2": -1.58, "RPBE": -0.39, "ωB97M-V": -2.07}, {"member": "bare bixbyite In₂O₃(111)", "note": "O* + SOCl₂ → O–SOCl* + Cl*. It's to the lowest product that was found, and not the path's own. In that product the ligand is mainly on another metal atom than the reacting one.", "r²SCAN+rVV10": -3.5, "HSE06-D3(BJ)": -3.65, "rev-vdW-DF2": -2.88, "RPBE": -1.85, "ωB97M-V": -3.78}, {"member": "bare bixbyite Sc₂O₃(111)", "note": "O* + SOCl₂ → O–SOCl* + Cl*. It's to the lowest product that was found, and not the path's own. In that product the ligand is mainly on another metal atom than the reacting one. Its own record lists a doubt.", "r²SCAN+rVV10": -3.42, "HSE06-D3(BJ)": -3.57, "rev-vdW-DF2": -2.97, "RPBE": -1.97, "ωB97M-V": -3.56}, {"member": "bare bixbyite Y₂O₃(111)", "note": "O* + SOCl₂ → O–SOCl* + Cl*. It's to the lowest product that was found, and not the path's own. In that product the ligand is mainly on another metal atom than the reacting one. Its own record lists a doubt.", "r²SCAN+rVV10": -4.45, "HSE06-D3(BJ)": -4.69, "rev-vdW-DF2": -3.93, "RPBE": -2.98, "ωB97M-V": -4.74}, {"member": "bare hexagonal La₂O₃(0001)", "note": "O* + SOCl₂ → O–SOCl* + Cl*. It's to the lowest product that was found, and not the path's own. In that product the ligand is mainly on another metal atom than the reacting one. Its own record lists a doubt.", "r²SCAN+rVV10": -3.06, "HSE06-D3(BJ)": -3.37, "rev-vdW-DF2": -2.56, "RPBE": -1.48, "ωB97M-V": -3.12}, {"member": "bare monoclinic HfO₂(-111)", "note": "O* + SOCl₂ → O–SOCl* + Cl*. The ligand lands beside the reacting atom. Its own record lists a doubt.", "r²SCAN+rVV10": -3.23, "HSE06-D3(BJ)": -3.3, "rev-vdW-DF2": -2.66, "RPBE": -1.16, "ωB97M-V": -3.48}, {"member": "bare monoclinic WO₃(001)", "note": "O* + SOCl₂ → O–SOCl* + Cl*. HSE06-D3(BJ) is less sure here. It's to the lowest product that was found, and not the path's own. Its own record lists a doubt.", "r²SCAN+rVV10": -1.11, "HSE06-D3(BJ)": -0.69, "rev-vdW-DF2": -0.68, "RPBE": 1.0, "ωB97M-V": -1.09}, {"member": "bare monoclinic ZrO₂(-111)", "note": "O* + SOCl₂ → O–SOCl* + Cl*. The ligand lands beside the reacting atom.", "r²SCAN+rVV10": -3.24, "HSE06-D3(BJ)": -3.36, "rev-vdW-DF2": -2.71, "RPBE": -1.22, "ωB97M-V": -3.5}, {"member": "bare rutile SnO₂(110)", "note": "O* + SOCl₂ → O–SOCl* + Cl*. Its own record lists a doubt.", "r²SCAN+rVV10": -2.92, "HSE06-D3(BJ)": -3.08, "rev-vdW-DF2": -2.34, "RPBE": -1.16, "ωB97M-V": -3.25}, {"member": "bare rutile TiO₂(110)", "note": "O* + SOCl₂ → O–SOCl* + Cl*. Its own record lists a doubt. ", "r²SCAN+rVV10": -2.11, "HSE06-D3(BJ)": -2.29, "rev-vdW-DF2": -1.72, "RPBE": -0.41, "ωB97M-V": -2.32}, {"member": "bare wurtzite ZnO(10-10)", "note": "O* + SOCl₂ → O–SOCl* + Cl*. It's to the lowest product that was found, and not the path's own.", "r²SCAN+rVV10": -3.11, "HSE06-D3(BJ)": -3.2, "rev-vdW-DF2": -2.68, "RPBE": -1.84}, {"member": "bare α-MoO₃(010)", "note": "O* + SOCl₂ → O–SOCl* + Cl*. HSE06-D3(BJ) is less sure here. It's to the lowest product that was found, and not the path's own. In that product the ligand is mainly on another metal atom than the reacting one. Its own record lists a doubt.", "r²SCAN+rVV10": 0.46, "HSE06-D3(BJ)": 0.5, "rev-vdW-DF2": 0.63, "RPBE": 1.73, "ωB97M-V": 0.69}, {"member": "bare β-Ga₂O₃(010)", "note": "O* + SOCl₂ → O–SOCl* + Cl*. It's on the prepared surface, which can rebuild to a lower form. It's to the lowest product that was found, and not the path's own. Its own record lists a doubt.", "r²SCAN+rVV10": -3.63, "HSE06-D3(BJ)": -3.79, "rev-vdW-DF2": -3.06, "RPBE": -2.12}], "agreement": {"margin": 0.03, "all methods but RPBE": {"on_each_member's_sign": {"agree": 19, "disagree": 0}, "on_each_pair's_order": {"agree": 155, "disagree": 10, "too_close_to_tell": 6}}, "all methods": {"on_each_member's_sign": {"agree": 18, "disagree": 1}, "on_each_pair's_order": {"agree": 147, "disagree": 15, "too_close_to_tell": 9}}, "HSE06-D3(BJ) against r²SCAN+rVV10": {"on_each_member's_sign": {"agree": 19, "disagree": 0}, "on_each_pair's_order": {"agree": 163, "disagree": 4, "too_close_to_tell": 4}, "mean_difference": -0.0705, "mean_absolute_difference_as_percent_of_the_mean_size": 6.6, "mean_absolute_difference_in_changes_between_members_as_percent_of_their_mean_size": 15.6}, "rev-vdW-DF2 against r²SCAN+rVV10": {"on_each_member's_sign": {"agree": 19, "disagree": 0}, "on_each_pair's_order": {"agree": 162, "disagree": 4, "too_close_to_tell": 5}, "mean_difference": 0.433, "mean_absolute_difference_as_percent_of_the_mean_size": 17.5, "mean_absolute_difference_in_changes_between_members_as_percent_of_their_mean_size": 17.1}, "ωB97M-V against r²SCAN+rVV10": {"on_each_member's_sign": {"agree": 12, "disagree": 0}, "on_each_pair's_order": {"agree": 64, "disagree": 1, "too_close_to_tell": 1}, "mean_difference": -0.143, "mean_absolute_difference_as_percent_of_the_mean_size": 7.2, "mean_absolute_difference_in_changes_between_members_as_percent_of_their_mean_size": 12.1}, "RPBE against r²SCAN+rVV10": {"on_each_member's_sign": {"agree": 18, "disagree": 1}, "on_each_pair's_order": {"agree": 154, "disagree": 8, "too_close_to_tell": 9}, "mean_difference": 1.56, "mean_absolute_difference_as_percent_of_the_mean_size": 61.1, "mean_absolute_difference_in_changes_between_members_as_percent_of_their_mean_size": 27.5}}}]}